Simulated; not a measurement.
{"material": "Fm-3m PaAs(100) on I4/mmm BaO₂(001)", "family": "metals on semiconductors and insulators", "design": {"substrate": "BaO2", "film": "PaAs", "fit": 1}, "method": "One abrupt interface between two stoichiometric slabs in vacuum, at 0 K, with the film strained to the substrate. Indices are on the axes of each space group's standard setting. Each crystal was relaxed beforehand in r²SCAN+rVV10 in VASP. The learned potential PET-MAD ranked its faces and endings, and with D3 chose the arrangement, and but for magnetic metals and some other magnets set the film's thinning and inner displacements and each slab's far face, which DFT holds as they are. r²SCAN+rVV10 in our DFT code (PAW, 480 eV, dipole correction) relaxed up to 6 Å on each side of the interface, and the same atoms of each slab alone, for up to three pairs of endings. The values are those of the pair with the highest work of separation less the cost of its two cuts, which is the potential's less what the bare slabs gain in DFT. Band edges are those of the unstrained bulk crystals in HSE06, plus any spin–orbit shift from r²SCAN in VASP, lined up by the atoms' potentials in each slab's middle, and followed to the interface along any field there.", "check_against_measurements": {"summary": "The barriers were compared with published measurements on 249 pairs, whatever face was measured and with a pair's two barriers related by its measured gap, and were 0.45 eV off for electrons and 0.53 for holes (root mean square), with the largest misses on wide gaps. Their differences between two substrates under one metal beat predicting none, though for electrons only narrowly without the gaps of over 5 eV, but those between two metals on one substrate didn't: they were 0.44 eV off against 0.38, though 70% of those measured at 0.2 eV or more had the right sign. The works were compared with those of 62 pairs, mostly from liquid drops on ceramics or glass and then raised by 28% (the median by which the solid metals' calculated surface energies exceed their liquids' measured surface tensions), and were 0.76 J/m² too high on average, most of all on nitrides, SiC and diamond, and their differences were worse than predicting none (1.04 against 0.54 J/m²). The dipole is unchecked. Where two metals' barriers were calculated to differ by 0.65 eV or more, the measured difference was typically a third of that, so a ranking of metals is the calculation's, and may not hold in real contacts. The 25 electron barriers that were calculated at 0.6 eV or less, with 1.5 eV or more for holes, were 0.5 eV too low on average. About a fifth of the library was added after this comparison: most of its magnets, ordered alloys and semimetals, every crystal of over 24 atoms, and those with Pr, Nd or a noble gas. Eleven electron barriers with those metals, seven of them Cr's, were then 0.77 eV off, or 0.43 without Cr on BN, which was 2.2 eV too low. Three more were stopped unfinished.", "properties": {"electron barrier": {"bar": "missed, with an error in a change of substrate of 0.63 eV, against a bar of 0.40 and 1.31 for predicting no change", "least_change_taken_as_resolved": "0.65 eV"}, "hole barrier": {"bar": "missed, with an error in a change of substrate of 0.80 eV, against a bar of 0.40 and 1.71 for predicting no change", "least_change_taken_as_resolved": "0.8 eV"}}, "failed": {"a barrier's change between two metals on one substrate": "an error of 0.44 eV, against a bar of 0.40 and 0.38 for predicting no change", "work of separation": "an error in a change of 1.04 J/m², against a bar of 0.45 and 0.54 for predicting no change"}}, "known_limit": "Against measurements of liquid metals on crystals with a gap, this method's works of separation did worse than predicting no change. They are those of ideal, clean faces, and can be many times the measured ones, above all on diamond, SiC and nitrides. Our DFT code often warns that a k-mesh, which is shifted off Γ, lacks the crystal's symmetry. For 107 bulk crystals with that warning, the HSE06 gaps were within 0.1 eV of VASP's. Its effect on the slabs is untested.", "warnings": ["Nothing tests how far the two crystals would react in time, or whether this interface could be grown. Other faces, endings or oxygen contents can give very different values."], "caution": "Some of these results are doubtful; see the notes after them.", "substrate": {"formula": "BaO2", "space_group": "I4/mmm", "lattice_lengths_A": [3.79, 3.79, 6.813], "face": "(001)", "cells_in_the_ending": 1, "outer_planes_before_relaxing": "O, Ba at 0.7 Å, O at 1.5 Å", "on_the_relaxed_bare_face": "each element's outermost atom lies at a depth of 0.0 Å for O and 0.8 Å for Ba", "hse06_gap_eV": 3.86, "r2scan_rvv10_gap_without_spin_orbit_coupling_eV": 2.68, "spin_orbit_coupling_included": true, "bare_ionisation_energy_eV": 5.53, "bare_electron_affinity_eV": 1.68}, "film": {"formula": "PaAs", "space_group": "Fm-3m", "lattice_lengths_A": [5.767, 5.767, 5.767], "face": "(100)", "cells_in_the_ending": 1, "outer_planes_before_relaxing": "PaAs, PaAs at 2.9 Å", "on_the_relaxed_bare_face": "each element's outermost atom lies at a depth of 0.0 Å for As and 0.3 Å for Pa", "note": "The lattice lengths are the unstrained crystal's, and the bare levels the strained film's.", "bare_work_function_eV": 3.29}, "fit": "4 cells of PaAs(100) on 5 of BaO₂(001), with [01-1] along [120], in 71.8 Å² and 122 atoms; the film is strained by +3.9% and +3.9% in the plane and −1.1% along its normal", "values": {"electron_barrier_eV": 2.66, "hole_barrier_eV": 1.19, "work_of_separation_J_per_m2": 4.49, "shortest_distance_across_A": 1.85, "interface_dipole_eV": -1.05}, "standard_errors": {}, "definitions": {"electron_barrier_eV": "The substrate's conduction edge less the Fermi level.", "hole_barrier_eV": "The Fermi level less the substrate's valence edge.", "work_of_separation_J_per_m2": "The energy to part the interface into two relaxed slabs, with the film still strained.", "shortest_distance_across_A": "The shortest distance between an atom of the substrate and one of the film.", "interface_dipole_eV": "How far joining raises the film's levels against the substrate's, from where a common vacuum level puts them."}, "search": ["the learned potential PET-MAD, with D3's dispersion, relaxed 32 placings, and has a work of separation of 4.55 J/m² for this one", "BaO₂ ends, before relaxing and in one cell of its face, in O, Ba at 0.7 Å, O at 1.5 Å", "PaAs ends, before relaxing and in one cell of its face, in PaAs, PaAs at 2.9 Å"], "other_endings": [], "bonding": "shortest distance across 1.85 Å (Pa–O, the film's atom first); contacts within 1.17 times their covalent radii and 0.7 Å of both atoms' shortest: Pa–O 9.7 per nm² at 1.85–2.21 Å", "structure": {"cell_A": [[3.79, 7.581, 0.0], [-7.581, 3.79, 0.0], [0.0, 0.0, 44.8]], "symbols": "O Ba O O Ba O O Ba O O Ba O O Ba O O Ba O O Ba O O Ba O O Ba O O Ba O O Ba O O Ba O O Ba O O Ba O O Ba O O Ba O O Ba O O Ba O O Ba O O Ba O O Ba O O Ba O O Ba O O Ba O O Ba O O Ba O O Ba O O Ba O O Ba O O Ba O Pa As Pa As Pa As Pa As Pa As Pa As Pa As Pa As Pa As Pa As Pa As Pa As Pa As Pa As Pa As Pa As", "substrate_atoms": 90, "positions_from_the_learned_potential_A": [[-0.0, 7.57, 7.14], [-1.9, 5.67, 7.9], [-3.8, 3.78, 8.64], [-1.9, 5.69, 10.54], [-3.79, 3.78, 11.28], [-1.9, 5.69, 12.02], [-0.0, 7.58, 13.94], [-1.9, 5.69, 14.68], [-3.79, 3.79, 15.43], [-1.9, 5.69, 17.34], [-3.79, 3.79, 18.09], [-1.9, 5.69, 18.83], [-0.0, 7.58, 20.75], [-1.9, 5.69, 21.62], [-3.85, 3.73, 22.22], [-1.84, 5.72, 24.23], [-3.66, 3.96, 24.86], [-3.37, 5.9, 26.99], [-3.79, 3.78, 7.14], [-1.9, 9.46, 7.9], [-3.8, 7.57, 8.64], [-1.9, 9.48, 10.54], [-3.79, 7.57, 11.28], [-1.9, 9.48, 12.02], [-3.79, 3.79, 13.94], [-1.9, 9.48, 14.68], [-3.79, 7.58, 15.43], [-1.9, 9.48, 17.34], [-3.79, 7.58, 18.09], [-1.9, 9.48, 18.83], [-3.79, 3.79, 20.75], [-1.89, 9.47, 21.35], [-3.73, 7.65, 22.22], [-1.85, 9.49, 25.27], [-3.98, 7.55, 24.85], [-1.95, 8.98, 26.62], [-3.79, 7.57, 7.14], [-5.69, 5.67, 7.9], [3.78, 7.57, 8.64], [-5.69, 5.69, 10.54], [3.79, 7.57, 11.28], [-5.69, 5.69, 12.02], [-3.79, 7.58, 13.94], [-5.69, 5.69, 14.68], [-7.58, 3.79, 15.43], [-5.69, 5.69, 17.34], [0.0, 0.0, 18.09], [-5.69, 5.69, 18.83], [-3.79, 7.58, 20.75], [-5.67, 5.68, 21.61], [-3.72, 11.32, 22.21], [-5.66, 5.63, 24.26], [-0.09, 0.14, 24.79], [0.76, 3.79, 27.13], [-3.79, 11.36, 7.14], [1.89, 5.67, 7.9], [-0.01, 3.78, 8.64], [1.89, 5.69, 10.54], [-0.0, 3.78, 11.28], [1.9, 5.69, 12.02], [3.79, 7.58, 13.94], [1.9, 5.69, 14.68], [0.0, 3.79, 15.43], [1.9, 5.69, 17.34], [0.0, 3.79, 18.09], [1.9, 5.69, 18.83], [3.79, 7.58, 20.75], [1.89, 5.69, 21.61], [-0.0, 3.78, 22.2], [1.93, 5.69, 24.21], [-0.05, 3.77, 24.65], [2.14, 7.33, 27.05], [-0.0, 3.78, 7.14], [-1.9, 1.88, 7.9], [-0.01, 7.57, 8.64], [-1.9, 1.9, 10.54], [-0.0, 7.57, 11.28], [-1.9, 1.9, 12.02], [-0.0, 3.79, 13.94], [-1.9, 1.9, 14.68], [0.0, 7.58, 15.43], [-1.9, 1.9, 17.34], [0.0, 7.58, 18.09], [-1.9, 1.9, 18.83], [-0.0, 3.79, 20.75], [-1.91, 1.88, 21.62], [-0.07, 7.65, 22.22], [-1.93, 1.89, 24.26], [0.11, 7.4, 24.86], [-4.21, 3.4, 27.73], [-2.44, 2.66, 37.34], [-1.5, 9.29, 37.66], [-1.48, 9.33, 34.71], [-2.44, 2.69, 34.63], [-2.47, 2.69, 31.84], [-1.49, 9.3, 31.69], [-1.46, 9.48, 28.6], [-2.1, 2.55, 29.12], [-0.55, 6.45, 37.34], [-3.4, 5.5, 37.66], [-3.38, 5.54, 34.71], [-0.54, 6.48, 34.63], [-0.54, 6.47, 31.82], [-3.38, 5.52, 31.76], [-3.5, 5.29, 28.75], [-0.64, 6.51, 28.99], [-6.23, 4.56, 37.34], [2.29, 7.39, 37.66], [2.31, 7.43, 34.71], [-6.23, 4.59, 34.63], [-6.19, 4.55, 31.82], [2.31, 7.42, 31.84], [2.23, 7.33, 28.92], [-6.47, 4.64, 29.03], [-4.34, 8.35, 37.34], [0.39, 3.6, 37.66], [0.41, 3.64, 34.71], [-4.33, 8.38, 34.63], [-4.32, 8.36, 31.83], [0.4, 3.61, 31.86], [0.5, 3.72, 28.97], [-4.24, 8.35, 29.04]], "relaxed_positions_A": [[-0.0, 7.57, 7.14], [-1.9, 5.67, 7.9], [-3.8, 3.78, 8.64], [-1.9, 5.69, 10.54], [-3.79, 3.78, 11.28], [-1.9, 5.69, 12.02], [0.0, 7.58, 13.94], [-1.9, 5.69, 14.68], [-3.79, 3.79, 15.43], [-1.9, 5.69, 17.34], [-3.79, 3.79, 18.09], [-1.9, 5.69, 18.83], [0.0, 7.58, 20.75], [-1.9, 5.68, 21.57], [-3.85, 3.72, 22.23], [-1.89, 5.67, 24.23], [-3.63, 3.97, 24.82], [-3.4, 6.03, 26.97], [-3.79, 3.78, 7.14], [-1.9, 9.46, 7.9], [-3.8, 7.57, 8.64], [-1.9, 9.48, 10.54], [-3.79, 7.57, 11.28], [-1.9, 9.48, 12.02], [-3.79, 3.79, 13.94], [-1.9, 9.48, 14.68], [-3.79, 7.58, 15.43], [-1.9, 9.48, 17.34], [-3.79, 7.58, 18.09], [-1.9, 9.48, 18.83], [-3.79, 3.79, 20.75], [-1.89, 9.48, 21.3], [-3.73, 7.65, 22.22], [-1.54, 8.86, 26.41], [-3.96, 7.53, 24.79], [-2.76, 9.66, 26.6], [-3.79, 7.57, 7.14], [-5.69, 5.67, 7.9], [3.78, 7.57, 8.64], [-5.69, 5.69, 10.54], [3.79, 7.57, 11.28], [-5.69, 5.69, 12.02], [-3.79, 7.58, 13.94], [-5.69, 5.69, 14.68], [-7.58, 3.79, 15.43], [-5.69, 5.69, 17.34], [0.0, 0.0, 18.09], [-5.69, 5.69, 18.83], [-3.79, 7.58, 20.75], [-5.67, 5.69, 21.56], [-3.72, 11.33, 22.23], [-5.64, 5.66, 24.3], [-0.12, 0.2, 24.77], [0.42, 3.8, 27.19], [-3.79, 11.36, 7.14], [1.89, 5.67, 7.9], [-0.01, 3.78, 8.64], [1.89, 5.69, 10.54], [-0.0, 3.78, 11.28], [1.9, 5.69, 12.02], [3.79, 7.58, 13.94], [1.9, 5.69, 14.68], [0.0, 3.79, 15.43], [1.9, 5.69, 17.34], [0.0, 3.79, 18.09], [1.9, 5.69, 18.83], [3.79, 7.58, 20.75], [1.9, 5.69, 21.55], [0.0, 3.77, 22.2], [1.94, 5.69, 24.23], [-0.03, 3.78, 24.63], [2.02, 7.46, 27.05], [-0.0, 3.78, 7.14], [-1.9, 1.88, 7.9], [-0.01, 7.57, 8.64], [-1.9, 1.9, 10.54], [-0.0, 7.57, 11.28], [-1.9, 1.9, 12.02], [0.0, 3.79, 13.94], [-1.9, 1.9, 14.68], [0.0, 7.58, 15.43], [-1.9, 1.9, 17.34], [0.0, 7.58, 18.09], [-1.9, 1.9, 18.83], [0.0, 3.79, 20.75], [-1.9, 1.89, 21.56], [-0.06, 7.64, 22.23], [-1.94, 1.88, 24.3], [0.16, 7.35, 24.79], [-4.46, 3.66, 27.67], [-2.65, 2.71, 37.48], [-1.71, 9.33, 37.79], [-1.69, 9.37, 34.85], [-2.65, 2.74, 34.77], [-2.67, 2.77, 31.99], [-1.69, 9.4, 31.81], [-1.64, 9.63, 28.46], [-2.4, 2.65, 29.23], [-0.76, 6.5, 37.48], [-3.61, 5.54, 37.79], [-3.59, 5.58, 34.85], [-0.75, 6.53, 34.77], [-0.77, 6.58, 31.95], [-3.59, 5.6, 31.85], [-3.67, 5.43, 28.72], [-0.8, 6.62, 29.1], [-6.44, 4.6, 37.48], [2.08, 7.44, 37.79], [2.1, 7.47, 34.85], [-6.44, 4.63, 34.77], [-6.41, 4.63, 31.98], [2.09, 7.49, 31.92], [2.05, 7.44, 28.92], [-6.64, 4.74, 29.2], [-4.55, 8.39, 37.48], [0.18, 3.65, 37.79], [0.2, 3.68, 34.85], [-4.54, 8.42, 34.77], [-4.5, 8.44, 31.97], [0.2, 3.72, 31.96], [0.26, 3.78, 29.04], [-4.46, 8.44, 29.16]], "largest_force_eV_per_A": 0.076}, "notes_on_the_results": {"warnings": ["The joined cell has rearranged, moving an atom of O in BaO₂ by 3.7 Å, and another search could end elsewhere.", "The crystals have begun to react or mix, and the values include that. These atoms have lost at least half of their shortest bonds to their own crystal, and are bonded to the other: 4 O of BaO₂ (from O to Pa)."]}, "run_times": ["structure search with the learned potential PET-MAD and D3 (122 atoms): 291 s on 16 vCPUs (AMD EPYC).", "r²SCAN+rVV10 potentials and edges of a bulk crystal in our DFT code (3 atoms): 4 s on 16 vCPUs (Intel Xeon).", "HSE06 band edges of a bulk crystal in our DFT code (3 atoms): 8 s on 16 vCPUs (AMD EPYC).", "r²SCAN+rVV10 relaxation of a slab in our DFT code, 4 runs (32 to 122 atoms): 494 to 3,931 s each on 16 vCPUs (AMD EPYC, Intel Xeon).", "r²SCAN+rVV10 single point of a slab in our DFT code, 2 runs (32 to 122 atoms): 101 to 2,715 s each on 16 vCPUs (AMD EPYC).", "r²SCAN+rVV10 relaxation of a slab in our DFT code (90 atoms): 44 s on 16 vCPUs (AMD EPYC).", "r²SCAN+rVV10 single point of a slab in our DFT code (90 atoms): 66 s on 16 vCPUs (AMD EPYC)."]}